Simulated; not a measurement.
{"formula": "Ag2WS4", "space_group": "I-42m", "property": "Bader charges", "method": {"name": "r²SCAN+rVV10, with Bader's analysis of the density", "program": "our DFT code", "known_error": "In our tests on over 100 crystals, our DFT code's and VASP's mean charges of an element differed by 0.01 e in the median, and by about 0.3 e at most, in perchlorates, where our DFT code's match a calculation with all the electrons."}, "notes": ["A Bader charge is not an oxidation state: in a salt it's usually smaller, and in an alloy it also counts how the atoms share the space.", "Our own script averages the atoms' charges, and gives any maximum of the density on a bond between two like atoms of a non-metal or metalloid to those atoms.", "The values leave out spin–orbit coupling.", "The remaining notes are on the crystal's structure and ground state.", "r²SCAN+rVV10 puts Cu's and Ag's filled d levels too high, so such a compound's gap is typically 0.6 to 1.1 eV too narrow, and can close."], "caution": "The crystal's structure or ground state is in some doubt; see the notes after the results.", "values": {"mean_charges_e": {"Ag": 0.43, "W": 1.73, "S": -0.65}, "mean_basin_volumes_Å3": {"Ag": 21.2, "W": 14.2, "S": 27.6}}, "structure": {"cell": {"a": 5.911, "c": 9.596}, "sites": [["Ag", "4c", 0, 0.5, 0], ["W", "2a", 0, 0, 0], ["S", "8i", 0.2115, 0.2115, 0.1429]], "relaxed_in": "r²SCAN+rVV10", "starting_structure": "a guess, made by putting other elements into another crystal's structure, and relaxing or resizing it with learned potentials"}, "ground_state": {"method": "r²SCAN+rVV10", "program": "our DFT code", "energy_above_hull_meV_per_atom": 106, "magnetic_order": "none"}, "notes_on_the_results": {"notes": ["The remaining notes are on the crystal's structure and ground state.", "Only estimates put some other structures of this formula higher, so one may still be lower. They rest partly on a stored DFT result in our DFT code's r²SCAN, shifted by a fit to the scale of our DFT code's r²SCAN+rVV10, and partly on a structure that a learned potential relaxed, and DFT didn't."]}, "run_times": {"this_property": ["Our DFT code, r²SCAN+rVV10 single point with Bader charges (7 atoms, 245 k-points): 32 s on 4 vCPUs (Intel Xeon)."]}}